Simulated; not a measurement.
{"reaction": "Ru(chd)(CO)2 + SiH(OSiH3)3 → RuH(Si(OSiH3)3)(chd)(CO)2", "site": "SiH(OSiH3)3 stands for a hydride. The surface is silica.", "fragment": "Ru(chd)(CO)2 is a fragment of the precursor Ru(chd)(CO)3, and the cost of making it is left out.", "what": "Oxidative addition. It breaks H–Si, and makes Ru–H and Ru–Si.", "abbreviations": {"chd": "1,3-cyclohexadiene, C6H8"}, "about": "In area-selective deposition, unwanted growth often starts at a few sites or flaws of the surface that should stay bare. This is one first reaction at such a site, of a precursor, a fragment of one, an inhibitor, a co-reactant or a by-product. The second reactant is a small molecule that stands for one site of a surface, and its other groups only cap the bonds that would go on into the solid. It's free in the gas, so it lacks the solid's stiffness, crowding and neighbouring sites, and a cap that bends round and binds can set a value or a trend. Each molecule is taken as a monomer, though some dimerise, as many of Al's do. The entropies and rates are those of two free molecules, so they don't give a chance of sticking to a surface. The reaction was listed by rule, so the same pair may react faster in another way, and its molecules may never have been made. A complex may be held by a cap, and needn't be the lowest. Formulas show which atoms were joined at the start, and no multiple bonds.", "method": {"program": "PySCF 2.15.1, in Gaussian basis sets with density fitting. Elements beyond Kr have scalar-relativistic core potentials, and lighter ones no relativity.", "search": "The learned potential OrbMol-v2 searched each molecule's shapes, conformers and spins. It sought the path from random guesses with the bonds half made, and by drawing the free molecules together, and followed each saddle down on both sides. Isomers of one complex are taken to interconvert freely.", "structures": "The lowest few forms of each molecule and the lowest path's saddles were relaxed in ωB97X-D3(BJ), in def2-TZVP with def2-SVP on C and H. So were that path's intermediates, and the reactants' complex and the deepest one where the potential binds them by over 34 kJ/mol, in one whole spin. That functional also gave the harmonic vibrations (by finite differences), the dipoles, the Mayer bond orders and the Hirshfeld charges, whose free atoms are spherical, spin-restricted Hartree–Fock ones.", "energies": "Single points on those structures in def2-TZVPD, with no counterpoise correction. ωB97M-V is the main method, and each molecule has the spin that is lowest in it. Open shells are unrestricted, and so is a singlet saddle, pair's complex or molecule with a partly filled d shell, where ωB97X-D3(BJ) finds that lower. Those states were tested for stability only in that functional, from which the others start. The d⁰ molecules of Cr, Ru and Os were tested too, unless a doubt says otherwise, but are taken as open shells only where all four functionals prefer that by 8 kJ/mol or more, since exact exchange favours it. Other singlet molecules are restricted and untested. r²SCAN has no exact exchange, and usually puts barriers too low. Spin–orbit coupling is left out, but for the levels of free O, OH and halogen atoms, which are from separate first-order PBE0 runs in our DFT code.", "thermal_terms": "Ideal gases at 1 bar, of rigid rotors with unscaled harmonic vibrations, each in one conformer. The entropy of modes under about 100 cm⁻¹ is damped by Grimme's formula. All the methods share these terms.", "rates": "Transition-state theory from the free reactants over each saddle, with Eckart's tunnelling. That is in series with their meeting, as hard spheres 5 Å across, and with the products' parting, by detailed balance with such a meeting (or for a single product, with its falling apart at kT/h). They're forward rates, in the limit of high pressure, with any complex in a steady state. An error of 10 kJ/mol changes one eightfold at 300 °C. The shared entropies' error can be tenfold too, and isn't in the spread."}, "known_errors": ["Against measurements on small molecules, ωB97M-V missed three of our five marks. Its reaction enthalpies are off by 7 kJ/mol on average (8%) in 27 cases with no transition metal, which passed, and by 20 (24%) in 14 with one, which missed. Its 16 rates of abstraction are off threefold on average, which passed. Its 12 other rates are off twentyfold, and their changes between like cases by 106%, which missed. The worst are its only two of transition metals: Ti(NMe2)4 with NH3 is ten million times too slow, for no known reason, and Fe(CO)4 with H2, which changes spin, 20,000 times too fast. Its 20 activation energies are off by 7 kJ/mol (42%), which missed. In that order CCSD(T), which lacks that Ti case, is off by 6%, 16%, elevenfold, eightfold and 21%. Four more cases have no calculated rate. Nearly all the rates are of silanes and germanes, and none is of Mo, W, Ru, Rh or Ir, nor of an exchange between centres, a silylation, an addition to an oxo or a transfer of O.", "In 47 random cases with a rate, most of them small, a separate search from other random starts gave one over ten times higher in 1 (2%), by 300,000 times, and over ten times lower in 2.", "DFT refines only the potential's lowest saddle for a stage, unless that fails. ", "No site's model was checked against a measurement on a surface. So a small difference between two sites may be chance."], "molecules": {"Ru(chd)(CO)2": {"spin": "singlet", "charges_e": ["Ru +0.30"], "dipole_D": 2.56, "symmetry_number": 1}, "SiH(OSiH3)3": {"spin": "singlet", "reacting_bonds": ["H–Si 1.47 Å, order 0.97"], "dipole_D": 0.9, "symmetry_number": 3}, "RuH(Si(OSiH3)3)(chd)(CO)2": {"spin": "singlet", "reacting_bonds": ["Ru–H 1.64 Å, order 0.57", "Ru–Si 2.36 Å, order 0.73"], "charges_e": ["Ru +0.26"], "dipole_D": 2.81, "symmetry_number": 1}}, "the_parted_bond_in_the_product": "H–Si 1.89 Å, order 0.33", "reaction_enthalpy_at_298_K_kJ_mol": {"ωB97M-V": -130.2, "PW6B95-D3(BJ)": -112.7, "PBE0-D3(BJ)": -125.9, "r²SCAN-D4": -118.4, "range": "17.5 kJ/mol, 14% of their mean size", "signs": "agree"}, "of_which_zero_point_kJ_mol": 3.6, "reaction_entropy_at_298_K_J_mol_K": -199.9, "ωB97M-V_reaction_free_energy_at_1_bar_kJ_mol": {"100 °C": -54.8, "200 °C": -34.0, "300 °C": -13.2, "400 °C": 7.4}, "paths": [{"whole_spin": "singlet", "tries": 88, "path": "The lowest found. A lower one may exist.", "stages": [{"no_barrier": "On the potential the free reactants can fall together into the product with no barrier. ωB97X-D3(BJ) single points at 21 places on that approach, from +5 to -148 kJ/mol over those molecules in their lowest spins, show none over 4 kJ/mol, though one between two of them wouldn't show, and that functional and basis tend to bind more than ωB97M-V does."}], "lowest_complexes_found": [{"what": "the reactants' complex", "enthalpy_over_the_free_reactants_at_298_K_kJ_mol": {"ωB97M-V": -66.6, "PW6B95-D3(BJ)": -60.7, "PBE0-D3(BJ)": -59.4, "r²SCAN-D4": -58.8, "range": "7.8 kJ/mol, 13% of their mean size", "signs": "agree"}, "entropy_at_298_K_J_mol_K": -207.4, "parting": ["H–Si 1.46 Å, order 1.00"], "forming": ["Ru–H 3.44 Å, order 0.00", "Ru–Si 3.29 Å, order 0.04"], "other_bonds_between_the_two": ["Ru–O 2.31 Å, order 0.14"], "charge_on_the_first_reactants_atoms_e": -0.02}]}], "rates": {"no_saddle": "The methods enter only by the reaction's free energy, so their agreement says nothing of the rate's error.", "°C": [100, 200, 300, 400], "log10_rate_constant_cm3_per_molecule_and_s": {"hard spheres": [-9.7, -9.6, -9.6, -9.5]}, "ωB97M-V_log10_chance_per_collision": [0.0, 0.0, 0.0, 0.0], "ωB97M-V_limited_at_300_°C_by": "the reactants' meeting, so this is only a ceiling, and the need to line up can make the real rate far lower"}, "notes_on_the_results": {"doubts": ["In the product the parted bond is only 0.42 Å longer than it was, so some of it remains, as a bridge or as in a σ complex."]}, "run_times": ["search over shapes, conformers and spins, with the learned potential OrbMol-v2, 2 runs (17 to 19 atoms): 73 to 74 s each on 4 vCPUs (AMD EPYC).", "ωB97X-D3(BJ) relaxations and vibrations, and single points in four functionals, in PySCF, 2 runs (17 to 19 atoms): 1,118 to 1,998 s each on 8 vCPUs (AMD EPYC).", "search over shapes, conformers and spins, with the learned potential OrbMol-v2 (36 atoms): 433 s on 16 vCPUs (AMD EPYC).", "ωB97X-D3(BJ) relaxations and vibrations, and single points in four functionals, in PySCF (36 atoms): 16,926 s on 32 vCPUs (Intel Xeon).", "search for a reaction's path, with the learned potential OrbMol-v2 (36 atoms): 1,666 s on 16 vCPUs (AMD EPYC).", "ωB97X-D3(BJ) single points along a path, in PySCF (36 atoms): 5,164 s on 32 vCPUs (Intel Xeon).", "ωB97X-D3(BJ) relaxation of a complex, its vibrations, and single points in four functionals, in PySCF (36 atoms): 11,309 s on 32 vCPUs (AMD EPYC)."]}